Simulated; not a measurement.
{"material": "amorphous Si₇₅Al₁₀La₈Mg₇ oxide", "family": "silicate, aluminate and oxynitride glasses", "design": {"Al": 10, "Mg": 7, "Sr": 0, "La": 8, "Y": 0, "Sc": 0, "Ta": 0, "Ti": 0, "nitrogen": 0}, "nominal_atomic_percent": {"Si": 26.41, "Al": 3.52, "La": 2.82, "Mg": 2.46, "O": 64.79}, "method": "One small cell of this glass, which a learned potential quenched from the melt. r²SCAN in the DFT code relaxed the atoms without spin, in a cell whose volume the potential had set, and HSE06 was run on the result. A gap lies between a cell's highest filled and lowest empty levels at Γ, so tail and defect states count. The formation energy is from the elements' crystals and O₂ and N₂ molecules, with no correction. The quench is many orders of magnitude faster than any real melt's, and the glass has no hydrogen or pores, so a deposited film may be denser or lighter. This composition may crystallise or unmix when it is really melted.", "check_against_measurements": "None of these values has been checked against measurements.", "atoms_in_the_cell": {"Al": 2, "La": 2, "Mg": 2, "O": 52, "Si": 22}, "shows_crystalline_order": false, "formation_energy_ev_per_atom": -2.98, "r2scan_gap_ev": 4.596, "hse06_gap_ev": 5.672, "relaxation": {"converged": true, "steps": 8, "energy_change_ev": -0.097, "largest_force_left_ev_per_angstrom": 0.04}, "structure_from_the_learned_potential": {"cubic_cell_side_angstrom": 10.591, "positions_angstrom": {"Al": [[1.29, 1.697, 8.631], [0.117, 8.128, 4.408]], "La": [[0.482, 0.632, 5.592], [6.902, 9.881, 9.634]], "Mg": [[1.568, 0.364, 0.751], [2.842, 9.692, 3.858]], "O": [[9.869, 2.165, 4.52], [4.056, 8.893, 5.517], [4.768, 1.895, 6.344], [0.55, 6.977, 3.198], [0.342, 4.951, 9.971], [4.928, 5.43, 5.213], [0.809, 10.587, 8.09], [6.909, 5.612, 6.983], [2.812, 0.934, 4.621], [2.705, 1.76, 9.745], [6.358, 7.596, 5.26], [4.749, 7.115, 7.248], [4.688, 3.188, 8.732], [2.733, 5.658, 3.769], [8.745, 4.159, 5.82], [8.785, 4.58, 8.438], [1.904, 6.861, 0.472], [6.745, 3.804, 1.406], [5.88, 0.791, 8.422], [3.159, 3.492, 5.114], [6.923, 2.999, 7.349], [1.832, 9.322, 10.168], [7.663, 7.752, 9.987], [9.2, 2.96, 1.03], [5.764, 1.716, 2.778], [6.036, 10.08, 4.2], [5.731, 9.887, 1.55], [7.907, 0.227, 2.529], [0.379, 1.49, 10.266], [4.608, 8.2, 3.212], [6.499, 7.316, 1.676], [2.249, 7.015, 6.428], [3.009, 9.035, 7.921], [0.34, 4.566, 4.296], [1.245, 4.763, 1.827], [2.164, 1.819, 6.945], [0.615, 7.936, 8.268], [4.483, 2.672, 0.769], [0.505, 5.418, 7.45], [8.57, 4.179, 3.245], [1.351, 9.242, 4.934], [10.208, 7.361, 5.882], [10.2, 0.299, 1.618], [4.685, 4.084, 3.005], [2.321, 9.393, 1.946], [8.362, 0.754, 10.343], [8.516, 5.723, 1.102], [0.181, 2.935, 8.138], [9.635, 9.421, 3.861], [8.884, 8.457, 1.554], [2.89, 4.448, 10.28], [4.141, 8.102, 0.557]], "Si": [[6.344, 0.242, 2.791], [9.589, 1.47, 0.474], [8.304, 4.185, 1.656], [7.961, 7.243, 0.88], [5.761, 6.368, 6.199], [10.404, 4.432, 8.521], [2.515, 8.327, 0.73], [1.515, 9.231, 8.556], [5.428, 3.104, 1.985], [5.558, 2.2, 7.738], [9.544, 3.731, 4.473], [9.183, 9.827, 2.39], [3.468, 7.996, 6.779], [5.385, 8.668, 4.591], [3.678, 3.029, 9.999], [3.87, 4.648, 4.278], [1.18, 5.513, 3.285], [3.261, 2.004, 5.759], [0.689, 6.921, 6.97], [1.608, 5.25, 0.324], [7.852, 4.299, 7.144], [5.245, 8.3, 1.709]]}}, "structure_relaxed_by_dft": {"cubic_cell_side_angstrom": 10.591, "positions_angstrom": {"Al": [[1.328, 1.705, 8.644], [0.105, 8.128, 4.399]], "La": [[0.464, 0.662, 5.618], [6.918, 9.946, 9.695]], "Mg": [[1.513, 0.312, 0.767], [2.802, 9.668, 3.889]], "O": [[9.924, 2.201, 4.472], [4.031, 8.873, 5.503], [4.782, 1.9, 6.329], [0.596, 7.013, 3.167], [0.328, 4.951, 9.978], [4.928, 5.39, 5.225], [0.813, 0.014, 8.142], [6.92, 5.627, 6.979], [2.824, 0.907, 4.623], [2.759, 1.721, 9.736], [6.346, 7.583, 5.256], [4.741, 7.104, 7.238], [4.686, 3.188, 8.711], [2.746, 5.659, 3.76], [8.784, 4.152, 5.839], [8.787, 4.575, 8.442], [1.918, 6.826, 0.469], [6.774, 3.801, 1.431], [5.902, 0.792, 8.4], [3.132, 3.463, 5.094], [6.926, 3.014, 7.344], [1.837, 9.285, 10.161], [7.618, 7.751, 9.95], [9.233, 3.008, 1.051], [5.745, 1.704, 2.792], [6.023, 10.068, 4.212], [5.724, 9.881, 1.572], [7.896, 0.249, 2.543], [0.418, 1.544, 10.318], [4.589, 8.2, 3.213], [6.495, 7.309, 1.678], [2.232, 7.01, 6.396], [3.002, 9.032, 7.9], [0.353, 4.631, 4.33], [1.228, 4.754, 1.839], [2.183, 1.807, 6.948], [0.604, 7.956, 8.207], [4.538, 2.662, 0.744], [0.507, 5.414, 7.45], [8.594, 4.239, 3.264], [1.311, 9.253, 4.958], [10.19, 7.309, 5.838], [10.184, 0.316, 1.635], [4.677, 4.072, 2.999], [2.284, 9.368, 1.947], [8.391, 0.827, 10.334], [8.522, 5.745, 1.094], [0.202, 2.934, 8.153], [9.608, 9.396, 3.841], [8.823, 8.506, 1.5], [2.864, 4.389, 10.3], [4.135, 8.096, 0.577]], "Si": [[6.338, 0.236, 2.807], [9.606, 1.521, 0.497], [8.323, 4.216, 1.681], [7.938, 7.252, 0.833], [5.756, 6.35, 6.2], [10.406, 4.428, 8.52], [2.505, 8.296, 0.734], [1.516, 9.229, 8.546], [5.446, 3.099, 1.992], [5.568, 2.204, 7.722], [9.576, 3.76, 4.478], [9.158, 9.833, 2.384], [3.452, 7.974, 6.773], [5.364, 8.651, 4.596], [3.702, 3.007, 9.99], [3.862, 4.623, 4.281], [1.188, 5.532, 3.284], [3.27, 1.985, 5.758], [0.672, 6.907, 6.937], [1.598, 5.212, 0.333], [7.861, 4.309, 7.142], [5.246, 8.293, 1.722]]}}, "run_times": ["a learned potential's quench at 7 K/ps in LAMMPS, 4 melts to a run, 4 runs (398 to 401 atoms): 4,288 to 4,398 s each on 4 vCPUs (AMD EPYC).", "a learned potential's quench of 6 small cells in LAMMPS (82 atoms): 217 s on 4 vCPUs (AMD EPYC).", "r²SCAN relaxation, 6 runs (77 to 82 atoms): 22 to 125 s each on 16 vCPUs (AMD EPYC, Intel Xeon).", "r²SCAN single point, 6 runs (77 to 82 atoms): 6 to 21 s each on 16 vCPUs (AMD EPYC, Intel Xeon).", "HSE06 single point, 6 runs (77 to 82 atoms): 27 to 77 s each on 16 vCPUs (AMD EPYC, Intel Xeon)."]}